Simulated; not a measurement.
{"series": "Light impurities in HfC, at Hf vacancies", "what_changes": "the guest", "about": "These values are gathered from the members' own records, and the series may have further members that aren't given here. A pair of members is compared in the methods that have both. The methods disagree on it if two put it in opposite orders, each by more than any stated margin, and it's otherwise too close to tell if one is within that margin. Signs are counted likewise. A percentage is null where the mean size is within the margin. Agreement between methods doesn't show that they're right.", "quantities": [{"quantity": "the static solution energy from the guest's element, with the removed atom going to its own pure element, in eV", "methods_and_checks": ["Calculated in VASP, in an ideal crystal, at r²SCAN's structures, which began from learned potentials' searches. The other methods are single points. We found no sound measurement for this sort of guest and host, so these values are unchecked."], "members": [{"member": "H", "note": "The guest's element is taken as H₂ gas. That vacancy isn't a plain one: when alone a host atom leaves its site, and with the guest a host atom leaves its site.", "r²SCAN": 7.94, "r²SCAN+rVV10": 8.17, "PBEsol": 7.79, "RPBE": 7.28}, {"member": "B", "note": "The guest's element is taken as α-rhombohedral B. That vacancy isn't a plain one: when alone a host atom leaves its site, and with the guest a host atom leaves its site.", "r²SCAN": 7.2, "r²SCAN+rVV10": 7.3, "PBEsol": 6.57, "RPBE": 6.42}, {"member": "N", "note": "The guest's element is taken as N₂ gas. In the lowest interstitial at least one of the host's atoms has left its own site, which may take a high barrier. The values assume that such an atom stays near, though it may go off altogether and leave the guest with a vacancy. By the quicker settings, the guest in the undisturbed crystal lies about 1.7 eV higher, and would have a higher solution energy, a stronger binding to vacancies and perhaps a lower barrier, by up to that much. That vacancy isn't a plain one: when alone a host atom leaves its site, and with the guest a host atom leaves its site. Its own record lists a doubt.", "r²SCAN": 6.13, "r²SCAN+rVV10": 6.2, "PBEsol": 6.09, "RPBE": 6.02}, {"member": "O", "note": "The guest's element is taken as O₂ gas. That vacancy isn't a plain one: when alone a host atom leaves its site, and with the guest a host atom leaves its site.", "r²SCAN": 3.24, "r²SCAN+rVV10": 3.34, "PBEsol": 3.41, "RPBE": 3.26}, {"member": "F", "note": "The guest's element is taken as F₂ gas. That vacancy isn't a plain one: when alone a host atom leaves its site, and with the guest a host atom leaves its site.", "r²SCAN": 3.69, "r²SCAN+rVV10": 3.85, "PBEsol": 4.07, "RPBE": 3.67}, {"member": "Cl", "note": "The guest's element is taken as Cl₂ gas. That vacancy isn't a plain one: when alone a host atom leaves its site, and with the guest a host atom leaves its site.", "r²SCAN": 6.98, "r²SCAN+rVV10": 6.99, "PBEsol": 6.94, "RPBE": 6.9}], "agreement": {"margin": 0.03, "all methods": {"on_each_member's_sign": {"agree": 6, "disagree": 0}, "on_each_pair's_order": {"agree": 14, "disagree": 1}}, "r²SCAN+rVV10 against r²SCAN": {"on_each_member's_sign": {"agree": 6, "disagree": 0}, "on_each_pair's_order": {"agree": 15, "disagree": 0}, "mean_difference": 0.112, "mean_absolute_difference_as_percent_of_the_mean_size": 1.9, "mean_absolute_difference_in_changes_between_members_as_percent_of_their_mean_size": 3.9}, "PBEsol against r²SCAN": {"on_each_member's_sign": {"agree": 6, "disagree": 0}, "on_each_pair's_order": {"agree": 14, "disagree": 1}, "mean_difference": -0.0517, "mean_absolute_difference_as_percent_of_the_mean_size": 4.0, "mean_absolute_difference_in_changes_between_members_as_percent_of_their_mean_size": 17.2}, "RPBE against r²SCAN": {"on_each_member's_sign": {"agree": 6, "disagree": 0}, "on_each_pair's_order": {"agree": 14, "disagree": 1}, "mean_difference": -0.272, "mean_absolute_difference_as_percent_of_the_mean_size": 4.7, "mean_absolute_difference_in_changes_between_members_as_percent_of_their_mean_size": 17.1}}}, {"quantity": "the static binding energy of an interstitial guest to the vacancy, positive where they attract, in eV", "methods_and_checks": ["Calculated in VASP, in an ideal crystal, at r²SCAN's structures, which began from learned potentials' searches. The other methods are single points. We found no sound measurement for this sort of guest and host, so these values are unchecked."], "members": [{"member": "H", "note": "That vacancy isn't a plain one: when alone a host atom leaves its site, and with the guest a host atom leaves its site.", "r²SCAN": 2.07, "r²SCAN+rVV10": 2.09, "PBEsol": 1.92, "RPBE": 1.9}, {"member": "B", "note": "That vacancy isn't a plain one: when alone a host atom leaves its site, and with the guest a host atom leaves its site.", "r²SCAN": 4.97, "r²SCAN+rVV10": 5.14, "PBEsol": 5.19, "RPBE": 4.6}, {"member": "N", "note": "In the lowest interstitial at least one of the host's atoms has left its own site, which may take a high barrier. The values assume that such an atom stays near, though it may go off altogether and leave the guest with a vacancy. By the quicker settings, the guest in the undisturbed crystal lies about 1.7 eV higher, and would have a higher solution energy, a stronger binding to vacancies and perhaps a lower barrier, by up to that much. That vacancy isn't a plain one: when alone a host atom leaves its site, and with the guest a host atom leaves its site. Its own record lists a doubt.", "r²SCAN": 4.97, "r²SCAN+rVV10": 5.1, "PBEsol": 4.99, "RPBE": 4.57}, {"member": "O", "note": "That vacancy isn't a plain one: when alone a host atom leaves its site, and with the guest a host atom leaves its site.", "r²SCAN": 5.63, "r²SCAN+rVV10": 5.76, "PBEsol": 5.24, "RPBE": 5.14}, {"member": "F", "note": "That vacancy isn't a plain one: when alone a host atom leaves its site, and with the guest a host atom leaves its site.", "r²SCAN": 5.65, "r²SCAN+rVV10": 5.75, "PBEsol": 5.23, "RPBE": 5.15}, {"member": "Cl", "note": "That vacancy isn't a plain one: when alone a host atom leaves its site, and with the guest a host atom leaves its site.", "r²SCAN": 6.41, "r²SCAN+rVV10": 6.57, "PBEsol": 6.29, "RPBE": 5.94}], "agreement": {"margin": 0.03, "all methods": {"on_each_member's_sign": {"agree": 6, "disagree": 0}, "on_each_pair's_order": {"agree": 13, "disagree": 0, "too_close_to_tell": 2}}, "r²SCAN+rVV10 against r²SCAN": {"on_each_member's_sign": {"agree": 6, "disagree": 0}, "on_each_pair's_order": {"agree": 13, "disagree": 0, "too_close_to_tell": 2}, "mean_difference": 0.118, "mean_absolute_difference_as_percent_of_the_mean_size": 2.4, "mean_absolute_difference_in_changes_between_members_as_percent_of_their_mean_size": 3.8}, "PBEsol against r²SCAN": {"on_each_member's_sign": {"agree": 6, "disagree": 0}, "on_each_pair's_order": {"agree": 13, "disagree": 0, "too_close_to_tell": 2}, "mean_difference": -0.14, "mean_absolute_difference_as_percent_of_the_mean_size": 4.4, "mean_absolute_difference_in_changes_between_members_as_percent_of_their_mean_size": 18.3}, "RPBE against r²SCAN": {"on_each_member's_sign": {"agree": 6, "disagree": 0}, "on_each_pair's_order": {"agree": 13, "disagree": 0, "too_close_to_tell": 2}, "mean_difference": -0.4, "mean_absolute_difference_as_percent_of_the_mean_size": 8.1, "mean_absolute_difference_in_changes_between_members_as_percent_of_their_mean_size": 8.5}}}]}